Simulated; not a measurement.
{"series": "Ordered monolayers: R–PO(OH)₂ → RPO₃H* + ½ H₂; bare RuAl(110); 3.99 molecules per nm²", "what_changes": "the tail", "about": "These values are gathered from the members' own records, and the series may have further members that aren't given here. A pair of members is compared in the methods that have both. The methods disagree on it if two put it in opposite orders, each by more than any stated margin, and it's otherwise too close to tell if one is within that margin. Signs are counted likewise. A percentage is null where the mean size is within the margin. Agreement between methods doesn't show that they're right.", "quantities": [{"quantity": "the energy of the equation, per molecule, in eV", "members": [{"member": "R = ethyl", "rev-vdW-DF2": -2.09, "r²SCAN+rVV10": -2.2, "optB88-vdW": -2.28, "BEEF-vdW": -1.57}, {"member": "R = butyl", "rev-vdW-DF2": -2.22, "r²SCAN+rVV10": -2.34, "optB88-vdW": -2.48, "BEEF-vdW": -1.7}, {"member": "R = pentafluorophenyl", "rev-vdW-DF2": -2.34, "r²SCAN+rVV10": -2.5, "optB88-vdW": -2.67, "BEEF-vdW": -1.94}, {"member": "R = phenyl", "rev-vdW-DF2": -2.3, "r²SCAN+rVV10": -2.42, "optB88-vdW": -2.58, "BEEF-vdW": -1.84}, {"member": "R = benzyl", "rev-vdW-DF2": -2.31, "r²SCAN+rVV10": -2.41, "optB88-vdW": -2.61, "BEEF-vdW": -1.85}, {"member": "R = octyl", "rev-vdW-DF2": -2.51, "r²SCAN+rVV10": -2.65, "optB88-vdW": -2.92, "BEEF-vdW": -1.88}, {"member": "R = 11-aminoundecyl", "rev-vdW-DF2": -2.83, "r²SCAN+rVV10": -2.93, "optB88-vdW": -3.36, "BEEF-vdW": -2.19}, {"member": "R = 11-hydroxyundecyl", "rev-vdW-DF2": -2.82, "r²SCAN+rVV10": -2.94, "optB88-vdW": -3.35, "BEEF-vdW": -2.18}, {"member": "R = undec-10-enyl", "rev-vdW-DF2": -2.71, "r²SCAN+rVV10": -2.86, "optB88-vdW": -3.22, "BEEF-vdW": -2.01}, {"member": "R = undecyl", "rev-vdW-DF2": -2.73, "r²SCAN+rVV10": -2.87, "optB88-vdW": -3.25, "BEEF-vdW": -2.01}, {"member": "R = 12,12,12-trifluorododecyl", "rev-vdW-DF2": -2.85, "r²SCAN+rVV10": -2.86, "optB88-vdW": -3.46, "BEEF-vdW": -2.49}, {"member": "R = biphenyl-4-yl", "rev-vdW-DF2": -2.56, "r²SCAN+rVV10": -2.69, "optB88-vdW": -2.88, "BEEF-vdW": -2.0}, {"member": "R = dodecyl", "rev-vdW-DF2": -2.81, "r²SCAN+rVV10": -2.79, "optB88-vdW": -3.39, "BEEF-vdW": -2.37}, {"member": "R = octadecyl", "rev-vdW-DF2": -3.32, "r²SCAN+rVV10": -3.42, "optB88-vdW": -4.07, "BEEF-vdW": -2.61}], "agreement": {"margin": 0.1, "r²SCAN+rVV10 against rev-vdW-DF2": {"on_each_member's_sign": {"agree": 14, "disagree": 0}, "on_each_pair's_order": {"agree": 69, "disagree": 0, "too_close_to_tell": 22}, "mean_difference": -0.106, "mean_absolute_difference_as_percent_of_the_mean_size": 4.2, "mean_absolute_difference_in_changes_between_members_as_percent_of_their_mean_size": 13.7}, "optB88-vdW against rev-vdW-DF2": {"on_each_member's_sign": {"agree": 14, "disagree": 0}, "on_each_pair's_order": {"agree": 74, "disagree": 0, "too_close_to_tell": 17}, "mean_difference": -0.437, "mean_absolute_difference_as_percent_of_the_mean_size": 16.8, "mean_absolute_difference_in_changes_between_members_as_percent_of_their_mean_size": 49.9}, "BEEF-vdW against rev-vdW-DF2": {"on_each_member's_sign": {"agree": 14, "disagree": 0}, "on_each_pair's_order": {"agree": 66, "disagree": 0, "too_close_to_tell": 25}, "mean_difference": 0.554, "mean_absolute_difference_as_percent_of_the_mean_size": 21.3, "mean_absolute_difference_in_changes_between_members_as_percent_of_their_mean_size": 37.7}}}, {"quantity": "the change of work function, in eV"}]}